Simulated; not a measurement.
{"film": "amorphous In–Ga–Zn oxide (In:Ga:Zn = 1:1:2)", "defect": "one F in place of an O", "series": "F atoms in place of O in amorphous In–Ga–Zn oxide (In:Ga:Zn = 1:1:2), from site to site", "method": "Plane-wave PAW DFT in our DFT code, at the one k-point (¼, ¼, ¼) and at the film's own fixed lattice. r²SCAN found the structures, with the middle of a smooth cutoff at 330 eV in the searches and then at 540 eV. HSE06, DD-PBE0 and HISS are single points at those structures, at 510 eV. DD-PBE0 has 1/ε∞ = 0.28 of exact exchange, by the film's calculated ε∞, and HISS is a double range-separated hybrid. An even number of electrons was relaxed without spin, and then tested for a lower magnetic state in r²SCAN, but not in the hybrids. \"HSE06, relaxed\" is no single point, but has each structure converged again in HSE06. At each charge DFT relaxed starting structures about the site. Where a first round of those gave a form of the wanted sort, with an even number of electrons, a learned potential proposed more. The lowest form of that sort was taken, which needn't be the lowest in the cell. Where hops were searched, it then settled, step by step, into any lower minimum that it reaches with its charge kept, either over less than 0.2 eV or, if that minimum is no hop away, by a way no higher than its lowest hop. The film wasn't annealed about it. At +1 it's the ion F⁻ at the chosen O's site, or within 2.5 Å of it. At −1, r²SCAN searched for a form that traps two further electrons on metals, of which one lies within 4.2 Å of that site or of the ion. Where there is none, or the level (+1/−1) lies over the conduction edge, it's a shallow donor as far as this search shows, and any such trap is at most metastable. Its starts had the ion at or beside its site, so that form and level are for an ion that has had no time to diffuse away. Parting into a neutral vacancy and a distant ion is often lower, and is estimated apart, where both were calculated. That adds the vacancy's formation energy to that of the added ion that is its cell's lowest in r²SCAN, with no interaction or barrier. Charge 0 wasn't searched, since all three traps of one electron that we tested gave it to the band in a larger cell. A hop moves the defect by over 1.5 Å, or changes which anions are bonded to each other. It keeps its charge all the way, and in r²SCAN has a barrier back of at least 0.15 eV. Ways on which the charge leaves for a band weren't aimed at, and don't count. A move of under 2.5 Å counts only if the ion both loses a metal and gains one. Changing places with an O was hardly searched. A hop may only cross the void that it's in, and leaving that can take several times as much, so the lowest doesn't show how mobile it is. Its hops were aimed at places between the film's atoms. Most leave its own site vacant, though an O may move in. Those by way of a second vacancy, which may be far lower, weren't searched. A hop's barrier is r²SCAN's highest saddle over the start, with no zero-point energy or correction for images. Where it has several, those within 0.1 eV of that one were tested too, and some lower ones, as where its prefactor is large. Its rate adds the waiting time over any of them that lengthens the wait by a quarter or more in some method. An untested one may still be the slowest. A rate is along that one way, and counts no time in any minimum but the start. A hop's end may fall further. A single hop may be undone, so these aren't the activation energies of diffusion. Climbing-image nudged elastic bands (NEBs) ran towards the likeliest neighbouring minima. A saddle was sought at each hump, and any that converged was relaxed down both sides, until saddles, or NEBs with no hump, joined the two ends, or a few rounds had run. The lowest hops found are given, with each sort of end in turn. Rates are from harmonic transition-state theory with quantum modes and no thermal expansion, times Skodje and Truhlar's tunnelling factor for a parabolic barrier. A prefactor is one saddle's rate divided by exp(−barrier/kT), so it includes the zero-point energy, which the barrier leaves out. Every method's rate has r²SCAN's prefactor, in which any other mode within 15 cm⁻¹ of zero counts as 15. The modes are the whole cell's, at the lower cutoff. Structures and charges are r²SCAN's. A way that was still unjoined after a few rounds of NEBs was dropped, unless those put it under every joined hop, in which case more were run. In, Ga and Zn count as bonded to O, F or N within 2.65, 2.35 and 2.5 Å, and to Cl within 0.35 more. Two anions are bonded within 2.1 Å, or 2.3 with Cl. A metal's count of O leaves out an added O₂. Its bond to O is broken or made if it passes that length by 0.15 Å on both sides.", "film's_making": "The film is modelled by 8 cubic, periodic and stoichiometric cells of 162 atoms, with no surface and no hydrogen of their own. A learned potential cooled each from a melt, at 30 K/ps from 1,900 to 700 K, at no pressure. Most compositions were cooled more slowly, but those like this one then tend to crystallise. r²SCAN relaxed the cells to zero pressure, though a cube keeps a shear stress of about 1 GPa, and aged them: it put a vacancy (neutral, and +2) or a proton at each O, or a hydride beside each metal atom, relaxed, undid that and relaxed again, and kept any form that was over 0.04 eV lower with no O–O or metal–metal bond. A wider search can still find lower ones. A sputtered or ALD film isn't made so, and its structure may differ.", "known_errors": "At 14 sites of seven such defects in two compositions, r²SCAN's search was repeated with about twice the starts and paths. Two, of F and Cl in an O's place, found lower starts and hadn't ended. Of the others' 14 lowest barriers, eight stayed within 0.05 eV, and six fell, by 3 to 23%, so a lower hop is often missed. Converged again in cells four times as large, in r²SCAN at the lower cutoff, 13 barriers moved by 0.06 eV (root mean square; 4% of their mean), and one of them by about 20%. Another, which moves 26 atoms, didn't converge there. At the same structures, 94 r²SCAN barriers, none of them O₂'s, differed in VASP by 0.05 eV (root mean square; 4% of their mean), and the oxide ion's by 9%. Against the RPA at the same structures, 131 barriers of F, Cl, N₂ and the oxide ion differed by 8% in r²SCAN, 4% in HSE06, 5% in DD-PBE0 and 14% in HISS (root mean squares, over their mean of 1.3 eV). These defects' prefactors weren't tested, and nor was the harmonic approximation.", "lab_check": "We know of no measured barrier or rate that is surely this defect's, so these values are unchecked.", "cell": {"atoms": "In18 Ga18 Zn36 O90", "side_Å": 12.8, "film's_density_g/cm³": 5.67}, "site": "cell 6, site 156 (Ga2Zn), an O that was chosen at random, apart from its cell's others", "charges": [{"charge": "+1", "start": {"it_is": "a fluoride ion", "its_anions": [{"atom": "F", "its_metals_(and_how_many_O_each_has)": "Ga at 1.90 Å (3 O), Ga at 1.93 Å (3 O)", "Bader_charge_e": -0.77}]}, "search": "18 relaxations at neighbouring places, 22 NEBs and 15 saddles, some of which may be the same", "hops": [{"hop": "F moves to another place", "its_move_Å": 2.36, "its_metals": {"kept": "none", "lost": "Ga2", "gained": "GaZn2"}, "from_its_site_at_the_start_and_the_end_Å": [0.4, 2.0], "an_O_ends_within_1_Å_of_where_it_was": false, "saddles_on_the_way": 2, "film's_change": {"furthest_move": "F by 2.36 Å", "move_over_0.5_Å": "1 F, 2 Ga, 1 Zn and 2 O", "bonds_broken": "2 Zn–O", "bonds_made": "2 Ga–O"}, "saddle": {"its_unstable_mode_moves_most": "F", "its_anions": [{"atom": "F", "its_metals_(and_how_many_O_each_has)": "Zn at 1.98 Å (3 O), Zn at 2.15 Å (3 O)", "Bader_charge_e": -0.8}], "atoms_within_3.5_Å_of_the_moving_F_xyz": "F 0.00 0.00 0.00; Zn -0.49 -1.85 0.49; Zn 2.06 -0.54 0.28; O 2.05 1.01 1.43; O 1.31 -2.01 1.26; O -1.03 -2.19 -1.30; Ga -0.22 -1.17 -2.59; Ga 0.68 1.53 2.54; O 2.59 -0.74 -1.52; O 0.66 0.37 -3.13; O -0.35 2.88 -1.51; Ga 2.23 0.86 -2.36; O -2.98 0.79 -1.50; O -2.55 2.17 0.78", "imaginary_wavenumber_cm⁻¹": 74}, "end": {"it_is": "a fluoride ion", "its_anions": [{"atom": "F", "its_metals_(and_how_many_O_each_has)": "Ga at 2.00 Å (4 O), Zn at 2.19 Å (3 O), Zn at 2.24 Å (4 O)", "Bader_charge_e": -0.8}]}, "end_over_the_start_eV": {"r²SCAN": 1.25, "HSE06": 1.31, "DD-PBE0": 1.34, "HISS": 1.46, "HSE06, relaxed": 1.31}, "barrier_eV": {"r²SCAN": 1.42, "HSE06": 1.44, "DD-PBE0": 1.47, "HISS": 1.58, "HSE06, relaxed": 1.44}, "barrier's_range_across_methods": {"eV": 0.16, "percent_of_their_mean": 11}, "zero-point_change_eV": -0.03, "rates": {"100 °C": {"prefactor_THz": 130.0, "log10_of_the_rate_per_second": {"r²SCAN": -5.0, "HSE06": -5.3, "DD-PBE0": -5.7, "HISS": -7.2, "HSE06, relaxed": -5.3}, "range_in_decades": 2.1}, "250 °C": {"prefactor_THz": 130.0, "log10_of_the_rate_per_second": {"r²SCAN": 0.4, "HSE06": 0.2, "DD-PBE0": -0.1, "HISS": -1.1, "HSE06, relaxed": 0.2}, "range_in_decades": 1.5}, "400 °C": {"prefactor_THz": 130.0, "log10_of_the_rate_per_second": {"r²SCAN": 3.5, "HSE06": 3.3, "DD-PBE0": 3.1, "HISS": 2.3, "HSE06, relaxed": 3.3}, "range_in_decades": 1.2}}}], "barriers_of_the_other_hops_that_were_found,_in_r²SCAN_at_the_lower_cutoff_eV": [1.56, 1.68, 1.86, 2.0, 2.95]}], "note_on_the_runs": "A run of rough relaxations has up to four, with the time of all and the steps of the longest.", "run_times": ["rough r²SCAN relaxations of a search, in our DFT code, 5 runs (162 atoms): 449 to 1,132 s each on 4 vCPUs (AMD EPYC, Intel Xeon).", "rough r²SCAN bands, with their saddles and descents, in our DFT code, 22 runs (162 atoms): 186 to 5,141 s each on 4 vCPUs (AMD EPYC, Intel Xeon).", "r²SCAN saddle search and single point, in our DFT code (162 atoms): 434 s on 8 vCPUs (Intel Xeon).", "single points in HSE06, DD-PBE0, HISS, with the search for lower states, in our DFT code, 2 runs (162 atoms): 41 to 61 s each on one H100.", "HSE06 saddle search and single point, in our DFT code (162 atoms): 38 s on one H100.", "r²SCAN relaxation and single point, in our DFT code (162 atoms): 366 s on 8 vCPUs (Intel Xeon).", "HSE06 relaxation and single point, in our DFT code (162 atoms): 30 s on one H100.", "the whole cell's rough r²SCAN force constants, by finite differences, in our DFT code, 2 runs (162 atoms): 190 to 211 s each on one H100."]}